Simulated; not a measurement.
{"material": "P-43n Ag₃PO₄(110) on P4₂/mnm GeO₂(100)", "family": "junctions of semiconductors and insulators", "design": {"substrate": "GeO2", "film": "Ag3PO4", "fit": 1}, "method": "One abrupt interface between two stoichiometric slabs in vacuum, at 0 K, with the film strained to the substrate. Indices are on the axes of each space group's standard setting. Each crystal was relaxed beforehand in r²SCAN+rVV10 in VASP. The learned potential PET-MAD ranked its faces and endings, and with D3 chose the arrangement, and but for magnetic metals and some other magnets set the film's thinning and inner displacements and each slab's far face, which DFT holds as they are. r²SCAN+rVV10 in our DFT code (PAW, 480 eV, dipole correction) relaxed up to 6 Å on each side of the interface, and the same atoms of each slab alone, for up to three pairs of endings. The values are those of the pair with the highest work of separation less the cost of its two cuts, which is the potential's less what the bare slabs gain in DFT. Band edges are those of the unstrained bulk crystals in HSE06, plus any spin–orbit shift from r²SCAN in VASP, lined up by the atoms' potentials in each slab's middle, and followed to the interface along any field there.", "check_against_measurements": {"summary": "The valence offsets were compared with published measurements on 103 pairs, whatever face was measured, and the conduction offsets on 40, many of them derived from measured gaps. They were 0.91 and 0.93 eV off (root mean square). Half of the valence offsets were within 0.38 eV, but 19 missed by over 1 eV, and the worst by 3.9 eV. Sorted afterwards, those with a face that is said to be made neutral by a partly filled plane, or with a warning of a field, did no better than predicting no change, and those with a gap of over 6 eV were about 1.2 eV off. The work and the dipole are unchecked. About a fifth of the library was added after this comparison: most of its magnets, ordered alloys and semimetals, every crystal of over 24 atoms, and those with Pr, Nd or a noble gas.", "properties": {"valence offset": {"bar": "missed, with a mean error in a change of 0.92 eV, against a bar of 0.35 and 1.76 for predicting no change", "least_change_taken_as_resolved": "0.95 eV"}, "conduction offset": {"bar": "missed, with a mean error in a change of 0.70 eV, against a bar of 0.35 and 1.42 for predicting no change", "least_change_taken_as_resolved": "0.95 eV"}}}, "warnings": ["Nothing tests how far the two crystals would react in time, or whether this interface could be grown. Other faces, endings or oxygen contents can give very different values."], "caution": "Some of these results are doubtful; see the notes after them.", "substrate": {"formula": "GeO2", "space_group": "P4_2/mnm", "lattice_lengths_A": [4.4, 4.4, 2.875], "face": "(100)", "cells_in_the_ending": 1, "outer_planes_before_relaxing": "O, Ge at 0.9 Å, O at 1.7 Å, O at 2.2 Å", "on_the_relaxed_bare_face": "each element's outermost atom lies at a depth of 0.0 Å for O and 1.0 Å for Ge", "hse06_gap_eV": 3.75, "r2scan_rvv10_gap_without_spin_orbit_coupling_eV": 2.51, "spin_orbit_coupling_included": true, "bare_ionisation_energy_eV": 9.57, "bare_electron_affinity_eV": 5.82}, "film": {"formula": "Ag3PO4", "space_group": "P-43n", "lattice_lengths_A": [5.982, 5.982, 5.982], "face": "(110)", "cells_in_the_ending": 1, "outer_planes_before_relaxing": "Ag, Ag₂O₂ at 1.0 Å, P₂O₄ at 2.1 Å (the cut goes through a plane of Ag₂, and leaves it partly filled, with Ag)", "on_the_relaxed_bare_face": "each element's outermost atom lies at a depth of 0.0 Å for Ag, 0.2 Å for O and 1.3 Å for P", "note": "The lattice lengths are the unstrained crystal's, and the bare levels the strained film's.", "hse06_gap_eV": 1.77, "r2scan_rvv10_gap_without_spin_orbit_coupling_eV": 0.56, "spin_orbit_coupling_included": true, "bare_ionisation_energy_eV": 6.33, "bare_electron_affinity_eV": 4.56}, "fit": "1 cell of Ag₃PO₄(110) on 4 of GeO₂(100), with [001] along [001], in 50.6 Å² and 192 atoms; the film is strained by +4.0% and −3.9% in the plane and −0.5% along its normal", "values": {"valence_offset_eV": 0.82, "conduction_offset_eV": -1.16, "work_of_separation_J_per_m2": 0.86, "shortest_distance_across_A": 1.93, "interface_dipole_eV": -2.42, "alignment": "straddling (type I), with the lower conduction edge in Ag₃PO₄ and the higher valence edge in Ag₃PO₄"}, "standard_errors": {}, "definitions": {"valence_offset_eV": "The film's valence edge less the substrate's.", "conduction_offset_eV": "The film's conduction edge less the substrate's.", "work_of_separation_J_per_m2": "The energy to part the interface into two relaxed slabs, with the film still strained.", "shortest_distance_across_A": "The shortest distance between an atom of the substrate and one of the film.", "interface_dipole_eV": "How far joining raises the film's levels against the substrate's, from where a common vacuum level puts them."}, "search": ["the learned potential PET-MAD, with D3's dispersion, relaxed 32 placings, and has a work of separation of 0.61 J/m² for this one", "GeO₂ ends, before relaxing and in one cell of its face, in O, Ge at 0.9 Å, O at 1.7 Å, O at 2.2 Å", "Ag₃PO₄ ends, before relaxing and in one cell of its face, in Ag, Ag₂O₂ at 1.0 Å, P₂O₄ at 2.1 Å (the cut goes through a plane of Ag₂, and leaves it partly filled, with Ag)"], "other_endings": [], "bonding": "shortest distance across 1.93 Å (O–Ge, the film's atom first); contacts within 1.17 times their covalent radii and 0.7 Å of both atoms' shortest: O–Ge 4.0 per nm² at 1.93–1.99 Å, Ag–O 5.9 per nm² at 2.29–2.32 Å, Ag–Ge 2.0 per nm² at 2.96 Å", "structure": {"cell_A": [[5.751, 0.0, 0.0], [0.0, 8.799, 0.0], [0.0, 0.0, 56.0]], "symbols": "O Ge O O Ge O O Ge O O Ge O O Ge O O Ge O O Ge O O Ge O O Ge O O Ge O O Ge O O Ge O O Ge O O Ge O O Ge O O Ge O O Ge O O Ge O O Ge O O Ge O O Ge O O Ge O O Ge O O Ge O O Ge O O Ge O O Ge O O Ge O O Ge O O Ge O O Ge O O Ge O Ag O O Ag Ag P P O O O O Ag Ag O O Ag Ag O O Ag Ag P P O O O O Ag Ag O O Ag Ag O O Ag Ag P P O O O O Ag Ag O O Ag Ag O O Ag Ag P P O O O O Ag Ag O O Ag Ag O O Ag Ag P P O O O O Ag Ag O O Ag Ag O O Ag Ag P P O O O O Ag Ag O O Ag", "substrate_atoms": 96, "positions_from_the_learned_potential_A": [[5.75, 1.6, 6.53], [1.44, 2.12, 7.5], [0.0, 3.2, 8.27], [1.44, 0.92, 8.88], [0.0, 0.0, 9.7], [1.44, 3.54, 10.54], [5.75, 1.34, 11.05], [1.44, 2.2, 11.9], [0.0, 3.06, 12.76], [1.44, 0.86, 13.24], [0.0, 0.0, 14.1], [1.44, 3.54, 14.96], [0.0, 1.34, 15.44], [1.44, 2.2, 16.3], [0.0, 3.06, 17.16], [1.44, 0.86, 17.64], [0.0, 0.0, 18.5], [1.44, 3.55, 19.37], [0.0, 1.33, 19.89], [1.44, 2.21, 20.7], [0.0, 3.13, 21.53], [1.43, 1.02, 22.17], [5.74, 8.72, 22.88], [1.45, 3.75, 23.83], [5.75, 6.0, 6.53], [1.44, 6.52, 7.5], [0.0, 7.6, 8.27], [1.44, 5.32, 8.88], [0.0, 4.4, 9.7], [1.44, 7.94, 10.54], [5.75, 5.74, 11.05], [1.44, 6.6, 11.9], [0.0, 7.46, 12.76], [1.44, 5.26, 13.24], [0.0, 4.4, 14.1], [1.44, 7.94, 14.96], [0.0, 5.74, 15.44], [1.44, 6.6, 16.3], [0.0, 7.46, 17.16], [1.44, 5.26, 17.64], [0.0, 4.4, 18.5], [1.44, 7.95, 19.37], [0.0, 5.74, 19.89], [1.44, 6.62, 20.7], [5.75, 7.52, 21.53], [1.45, 5.42, 22.17], [0.01, 4.38, 22.88], [1.41, 8.17, 23.87], [2.87, 1.6, 6.53], [4.31, 2.12, 7.5], [2.88, 3.2, 8.27], [4.31, 0.92, 8.88], [2.88, 0.0, 9.7], [4.31, 3.54, 10.54], [2.88, 1.34, 11.05], [4.31, 2.2, 11.9], [2.88, 3.06, 12.76], [4.31, 0.86, 13.24], [2.88, 0.0, 14.1], [4.31, 3.54, 14.96], [2.88, 1.34, 15.44], [4.31, 2.2, 16.3], [2.88, 3.06, 17.16], [4.31, 0.86, 17.64], [2.88, 0.0, 18.5], [4.31, 3.55, 19.37], [2.88, 1.34, 19.89], [4.32, 2.21, 20.7], [2.88, 3.12, 21.53], [4.31, 1.02, 22.18], [2.86, 8.75, 22.92], [4.34, 3.8, 23.87], [2.87, 6.0, 6.53], [4.31, 6.52, 7.5], [2.88, 7.6, 8.27], [4.31, 5.32, 8.88], [2.88, 4.4, 9.7], [4.31, 7.94, 10.54], [2.88, 5.74, 11.05], [4.31, 6.6, 11.9], [2.88, 7.46, 12.76], [4.31, 5.26, 13.24], [2.88, 4.4, 14.1], [4.31, 7.94, 14.96], [2.88, 5.74, 15.44], [4.31, 6.6, 16.3], [2.88, 7.46, 17.16], [4.31, 5.26, 17.64], [2.88, 4.4, 18.5], [4.31, 7.95, 19.37], [2.87, 5.74, 19.89], [4.31, 6.62, 20.69], [2.87, 7.54, 21.54], [4.31, 5.43, 22.15], [2.9, 4.32, 22.89], [4.3, 8.16, 23.87], [3.54, 2.96, 49.47], [5.33, 1.45, 49.32], [2.84, 5.27, 49.23], [0.98, 6.39, 48.92], [3.59, 0.22, 48.77], [0.65, 1.27, 48.23], [3.77, 5.66, 48.05], [4.65, 4.45, 47.68], [4.66, 6.87, 48.39], [1.47, 8.78, 48.48], [1.58, 2.5, 48.17], [3.74, 2.65, 46.68], [1.14, 4.35, 46.92], [5.69, 1.11, 46.83], [2.87, 6.02, 46.82], [5.62, 7.79, 46.08], [2.73, 8.05, 46.05], [0.05, 5.73, 45.14], [2.89, 1.25, 45.11], [0.87, 2.33, 44.94], [3.78, 4.79, 44.8], [0.91, 5.7, 43.85], [3.79, 1.29, 43.84], [4.66, 0.01, 43.83], [4.66, 2.57, 43.85], [1.78, 4.42, 43.85], [1.79, 6.97, 43.84], [3.82, 6.86, 42.76], [0.95, 0.14, 42.78], [0.03, 5.66, 42.57], [2.91, 1.33, 42.57], [5.23, 3.5, 41.74], [2.35, 3.49, 41.74], [0.03, 1.34, 40.91], [2.91, 5.65, 40.9], [0.95, 6.85, 40.7], [3.83, 0.15, 40.69], [0.91, 1.3, 39.64], [3.79, 5.69, 39.63], [4.66, 4.41, 39.62], [4.66, 6.97, 39.64], [1.78, 0.02, 39.64], [1.79, 2.57, 39.62], [3.82, 2.46, 38.55], [0.95, 4.54, 38.57], [0.03, 1.26, 38.36], [2.91, 5.73, 38.36], [5.23, 7.9, 37.53], [2.35, 7.89, 37.53], [0.03, 5.74, 36.7], [2.91, 1.25, 36.69], [0.95, 2.45, 36.49], [3.83, 4.55, 36.48], [0.91, 5.7, 35.43], [3.79, 1.29, 35.42], [4.66, 0.01, 35.41], [4.66, 2.57, 35.43], [1.78, 4.42, 35.43], [1.79, 6.97, 35.41], [3.82, 6.86, 34.34], [0.95, 0.14, 34.36], [0.03, 5.66, 34.15], [2.91, 1.33, 34.15], [5.23, 3.5, 33.32], [2.35, 3.49, 33.32], [0.03, 1.34, 32.48], [2.91, 5.65, 32.48], [0.95, 6.85, 32.28], [3.83, 0.15, 32.27], [0.91, 1.3, 31.22], [3.79, 5.69, 31.21], [4.66, 4.41, 31.2], [4.66, 6.97, 31.22], [1.78, 0.02, 31.22], [1.79, 2.57, 31.2], [3.76, 2.67, 29.85], [0.91, 4.75, 30.19], [5.74, 1.25, 29.96], [2.91, 5.73, 29.93], [5.65, 7.98, 29.05], [2.77, 7.83, 29.02], [0.02, 5.92, 28.2], [2.85, 1.18, 28.29], [0.89, 2.6, 28.35], [3.9, 4.67, 27.76], [0.94, 5.67, 26.95], [3.66, 1.24, 26.94], [4.54, 8.76, 26.92], [4.53, 2.51, 26.99], [1.73, 4.35, 27.21], [1.95, 6.84, 26.87], [3.9, 6.68, 25.75], [0.88, 0.1, 26.29], [0.07, 5.55, 25.69], [2.7, 1.27, 25.74], [0.52, 2.72, 25.58]], "relaxed_positions_A": [[5.75, 1.6, 6.53], [1.44, 2.12, 7.5], [0.0, 3.2, 8.27], [1.44, 0.92, 8.88], [0.0, 0.0, 9.7], [1.44, 3.54, 10.54], [5.75, 1.34, 11.05], [1.44, 2.2, 11.9], [0.0, 3.06, 12.76], [1.44, 0.86, 13.24], [0.0, 0.0, 14.1], [1.44, 3.54, 14.96], [0.0, 1.34, 15.44], [1.44, 2.2, 16.3], [0.0, 3.06, 17.16], [1.44, 0.86, 17.64], [0.0, 0.0, 18.5], [1.44, 3.53, 19.33], [0.0, 1.32, 19.88], [1.42, 2.22, 20.71], [-0.0, 3.15, 21.52], [1.42, 0.99, 22.16], [5.74, 8.68, 22.77], [1.45, 3.59, 23.73], [5.75, 6.0, 6.53], [1.44, 6.52, 7.5], [0.0, 7.6, 8.27], [1.44, 5.32, 8.88], [0.0, 4.4, 9.7], [1.44, 7.94, 10.54], [5.75, 5.74, 11.05], [1.44, 6.6, 11.9], [0.0, 7.46, 12.76], [1.44, 5.26, 13.24], [0.0, 4.4, 14.1], [1.44, 7.94, 14.96], [0.0, 5.74, 15.44], [1.44, 6.6, 16.3], [0.0, 7.46, 17.16], [1.44, 5.26, 17.64], [0.0, 4.4, 18.5], [1.44, 7.93, 19.33], [-0.0, 5.72, 19.87], [1.46, 6.6, 20.7], [5.75, 7.51, 21.44], [1.46, 5.4, 22.17], [0.0, 4.46, 23.0], [1.36, 8.0, 23.75], [2.87, 1.6, 6.53], [4.31, 2.12, 7.5], [2.88, 3.2, 8.27], [4.31, 0.92, 8.88], [2.88, 0.0, 9.7], [4.31, 3.54, 10.54], [2.88, 1.34, 11.05], [4.31, 2.2, 11.9], [2.88, 3.06, 12.76], [4.31, 0.86, 13.24], [2.88, 0.0, 14.1], [4.31, 3.54, 14.96], [2.88, 1.34, 15.44], [4.31, 2.2, 16.3], [2.88, 3.06, 17.16], [4.31, 0.86, 17.64], [2.88, 0.0, 18.5], [4.31, 3.53, 19.33], [2.87, 1.33, 19.88], [4.33, 2.22, 20.7], [2.88, 3.11, 21.47], [4.32, 1.0, 22.16], [2.86, 8.84, 23.03], [4.3, 3.62, 23.78], [2.87, 6.0, 6.53], [4.31, 6.52, 7.5], [2.88, 7.6, 8.27], [4.31, 5.32, 8.88], [2.88, 4.4, 9.7], [4.31, 7.94, 10.54], [2.88, 5.74, 11.05], [4.31, 6.6, 11.9], [2.88, 7.46, 12.76], [4.31, 5.26, 13.24], [2.88, 4.4, 14.1], [4.31, 7.94, 14.96], [2.88, 5.74, 15.44], [4.31, 6.6, 16.3], [2.88, 7.46, 17.16], [4.31, 5.26, 17.64], [2.88, 4.4, 18.5], [4.31, 7.93, 19.33], [2.88, 5.72, 19.88], [4.29, 6.61, 20.71], [2.87, 7.55, 21.53], [4.3, 5.4, 22.17], [2.88, 4.26, 22.85], [4.35, 7.99, 23.71], [3.07, 2.66, 48.71], [4.85, 1.14, 48.55], [2.37, 4.96, 48.46], [0.5, 6.08, 48.16], [3.12, -0.08, 48.0], [0.17, 0.96, 47.46], [3.29, 5.36, 47.29], [4.18, 4.14, 46.91], [4.19, 6.57, 47.62], [1.0, 8.47, 47.71], [1.11, 2.19, 47.4], [3.26, 2.35, 45.91], [0.66, 4.04, 46.15], [5.22, 0.8, 46.06], [2.4, 5.72, 46.05], [5.14, 7.49, 45.31], [2.26, 7.74, 45.28], [-0.42, 5.42, 44.37], [2.41, 0.95, 44.35], [0.4, 2.03, 44.18], [3.31, 4.49, 44.03], [0.44, 5.39, 43.08], [3.31, 0.99, 43.07], [4.19, -0.29, 43.07], [4.19, 2.26, 43.08], [1.31, 4.11, 43.08], [1.32, 6.67, 43.07], [3.35, 6.55, 42.0], [0.47, -0.16, 42.01], [-0.44, 5.35, 41.81], [2.43, 1.03, 41.8], [4.76, 3.2, 40.97], [1.88, 3.19, 40.97], [-0.44, 1.04, 40.14], [2.43, 5.35, 40.13], [0.48, 6.55, 39.94], [3.35, -0.16, 39.92], [0.44, 0.99, 38.87], [3.31, 5.39, 38.86], [4.19, 4.11, 38.86], [4.19, 6.66, 38.87], [1.31, -0.29, 38.87], [1.32, 2.27, 38.86], [3.35, 2.15, 37.79], [0.47, 4.24, 37.8], [-0.44, 0.95, 37.6], [2.43, 5.43, 37.59], [4.76, 7.6, 36.76], [1.88, 7.59, 36.76], [-0.44, 5.44, 35.93], [2.43, 0.95, 35.92], [0.48, 2.15, 35.73], [3.35, 4.24, 35.71], [0.44, 5.39, 34.66], [3.31, 0.99, 34.65], [4.19, -0.29, 34.65], [4.19, 2.26, 34.66], [1.31, 4.11, 34.66], [1.32, 6.67, 34.65], [3.35, 6.55, 33.58], [0.47, -0.16, 33.59], [-0.44, 5.35, 33.39], [2.43, 1.03, 33.38], [4.76, 3.2, 32.55], [1.88, 3.19, 32.55], [-0.44, 1.04, 31.72], [2.43, 5.35, 31.71], [0.48, 6.55, 31.52], [3.35, -0.16, 31.5], [0.44, 0.99, 30.45], [3.31, 5.39, 30.44], [4.19, 4.11, 30.44], [4.19, 6.66, 30.45], [1.31, -0.29, 30.45], [1.32, 2.27, 30.44], [3.22, 2.09, 29.17], [0.36, 4.67, 29.4], [5.27, 0.94, 29.19], [2.44, 5.42, 29.16], [5.04, 7.55, 28.38], [2.16, 7.67, 28.3], [-0.61, 5.67, 27.11], [1.91, 0.87, 26.96], [0.4, 2.47, 27.78], [3.32, 4.19, 27.14], [0.53, 5.36, 26.1], [3.2, 0.93, 26.09], [3.93, 8.4, 26.38], [4.06, 2.12, 26.55], [1.05, 3.94, 26.35], [1.69, 6.36, 26.32], [3.45, 6.25, 24.96], [0.36, -0.48, 25.81], [-0.03, 5.57, 24.66], [2.83, 1.16, 24.6], [0.15, 2.08, 24.87]], "largest_force_eV_per_A": 0.07}, "notes_on_the_results": {"warnings": ["Ag₃PO₄'s bare levels, and so the dipole, are those of its partly filled plane, and may be far from a real surface's. So may the line-up, where the crystals hardly bond.", "The joined cell has rearranged, moving an atom of Ag in Ag₃PO₄ by 2.2 Å, and another search could end elsewhere.", "Alone, the slab of Ag₃PO₄ has rearranged, moving an atom of Ag by 1.9 Å, much as in the joined cell. Its bare levels are that slab's, and the work is measured against it."]}, "run_times": ["structure search with the learned potential PET-MAD and D3 (192 atoms): 630 s on 16 vCPUs (AMD EPYC).", "r²SCAN+rVV10 potentials and edges of a bulk crystal in our DFT code, 2 runs (6 to 16 atoms): 4 to 12 s each on 16 vCPUs (AMD EPYC, Intel Xeon).", "HSE06 band edges of a bulk crystal in our DFT code, 2 runs (6 to 16 atoms): 5 to 15 s each on 16 vCPUs (AMD EPYC).", "r²SCAN+rVV10 relaxation of a slab in our DFT code, 4 runs (96 to 192 atoms): 120 to 3,243 s each on 16 vCPUs (Intel Xeon).", "r²SCAN+rVV10 single point of a slab in our DFT code, 3 runs (96 to 192 atoms): 124 to 428 s each on 16 vCPUs (Intel Xeon)."]}